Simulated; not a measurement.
{"formula": "Pt2PTe2", "space_group": "P6_3/mmc", "property": "plasma frequency and Fermi velocity", "method": {"name": "r²SCAN+rVV10", "program": "The DFT code and BoltzTraP2 26.3.1", "known_error": "In our tests on 28 metals, its plasma frequencies missed the measured ones by 13% in the median and were mostly too high, most of all in the magnets Fe and FeSn, at 1.7 and 2.6 times the measured."}, "notes": ["BoltzTraP2 interpolated the bands from 540 irreducible k-points. The sums over the Fermi surface are at 300 K, without spin–orbit coupling. The plasma frequency is Drude's, unscreened. All electrons are taken to have one mean free path λ, which isn't calculated. Correlations that make electrons heavier are left out."], "structure": {"cell": {"a": 3.889, "c": 16.298}, "sites": [["P", "2c", "1/3", "2/3", 0.25], ["Pt", "4e", 0, 0, 0.1674], ["Te", "4f", "1/3", "2/3", 0.5828]], "relaxed_in": "r²SCAN+rVV10", "starting_structure": "a guess, made by putting other elements into a structure that a learned potential had relaxed, and scaling its cell"}, "values": {"plasma_frequency_eV": 4.22, "rms_fermi_velocity_1e5_m_per_s": 5.43, "resistivity_times_mean_free_path_1e-16_ohm_m2": 15.8, "lowest_plasma_frequency_eV": 4.12, "highest_plasma_frequency_eV": 4.4, "resistivity_times_mean_free_path_along_best_axis_1e-16_ohm_m2": 15.2, "resistivity_times_mean_free_path_along_worst_axis_1e-16_ohm_m2": 16.1}, "ground_state": {"method": "r²SCAN+rVV10", "program": "dft", "energy_above_hull_meV_per_atom": 246, "magnetic_order": "none"}, "notes_on_the_results": {"notes": ["The plasma frequency is 4.12 eV in the ab plane and 4.40 along c, with a root mean square of 4.22. On their own k-mesh, these sums have 0.49 states per eV and atom at the Fermi level.", "The resistivity times λ is 16.1 × 10⁻¹⁶ Ω m² in the ab plane and 15.2 along c, with a harmonic mean of 15.8."]}, "run_times": {"this_property": ["r²SCAN+rVV10 single point with band energies (10 atoms, 300 k-points, bands at 38 k-points): 15 s on 4 vCPUs (AMD EPYC).", "r²SCAN+rVV10 single point with band energies, 6 runs (10 atoms, 300 k-points): from 9 s (bands at 99 k-points) to 18 s (bands at 540 k-points) on 16 vCPUs (AMD EPYC), summing to 80 s.", "BoltzTraP2, band interpolation and Boltzmann transport, 4 runs (10 atoms, 7 bands): from 4 s (38 irreducible k-points) to 7 s (540 irreducible k-points) on 4 vCPUs (Intel Xeon), summing to 20 s.", "Together these used 24 vCPU-minutes."]}}